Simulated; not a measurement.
{"property": "ideal shear strength", "host": "CuZn", "host_structure": "B2", "load": "shear on (1 1 0) along [0 0 1]", "series": ["Ideal strengths of B2 CuZn", "The ideal strength of B2 crystals in shear on (1 1 0) along [0 0 1]"], "definition": "The crystal's (1 1 0) planes, whose normal is z, are sheared evenly towards [0 0 1], which is x, with its atoms and the other five stresses relaxed. The ideal strength is the first peak of the true stress against the engineering strain, along a path that keeps the cell's periodicity and the symmetry that the load leaves. It is an upper bound for a crystal with no defects, and real ones usually fail far below it.", "method": "r²SCAN, PBEsol and RPBE each relaxed the crystal and followed its own path, in VASP 6.6.1 (a patched build), in a cell of 2 atoms with 6,750 k-points and Methfessel–Paxton smearing of 0.2 eV. All values are from plane waves to 600 eV and the PAW datasets Cu_GW and Zn_GW. Stresses were corrected for the basis's Pulay stress. An optimiser of ours relaxed whatever the load's symmetry leaves free, until what was left should change the stress by about 1% or 0.02 GPa, though a point, even the peak, can be some 6% high where the crystal is about to give way. The highest point was then nudged, within that symmetry, and relaxed again more tightly. A fall of under 2% or 0.12 GPa isn't counted as a peak. The peak is the highest calculated point, so its strain can be off by half a step, and its stress can be about 2% low. The runs had no spin. r²SCAN's path was tested near its highest stress, and further back if it was unstable there. The test took the phonons by finite displacements (Phonopy), at the 16 wavevectors of a supercell of 32 atoms with 162 k-points, and long waves in every direction from the elastic constants under that stress. It misses instabilities at other wavevectors, and any that has healed by that strain. Wavevectors are in the conventional cell's reciprocal vectors. There is no spin–orbit coupling, zero-point motion or temperature.", "known_errors": "On the cases calculated so far, the main method missed its check against published measurements, most of them taken from abstracts or at second hand: a crystal's lowest limit in shear differed from the stress at an indenter's first pop-in by 38% (1.9 GPa) at the median of 22 crystals, and was the higher in 12, and the order was right in 83% of the pairs whose measurements differ by over 30%. In a sample of cases, a finer k-mesh with less smearing moved most peaks by under 1%, but several metals' by up to 7%. Where a curve pauses, the mesh can also decide whether that pause counts as the first peak, and so change the value severalfold. Single points in a second code, our DFT code, on the same structures gave most peak stresses within 2%, and all over 1 GPa within 6%. A metal's first slope is less certain than its peak. ", "peak_stress_GPa": {"r2SCAN": 10.1, "PBEsol": 9.72, "RPBE": 7.51}, "agreement": "The methods span 2.59 GPa, or 28% of their mean size.", "strain_at_the_peak_percent": {"r2SCAN": 16.5, "PBEsol": 17.5, "RPBE": 15.8}, "how_the_path_ends": {"r2SCAN, PBEsol and RPBE": "The stress passes through a smooth peak."}, "earlier_instability": "In r²SCAN the path becomes unstable at about 4.6% strain and 4.4 GPa, which is 44% of its highest stress, by a soft phonon at q = (0.5, 0.5, 0). Beyond that the crystal would leave this path. It may fail there, or turn into a less symmetric form that carries more, which wasn't followed.", "peak_stress_over_modulus_under_this_load_r2SCAN": 0.09, "unstrained_crystal": {"space_group": "Pm-3m (221)", "conventional_cell_to_which_the_indices_refer": {"r2SCAN": {"a_ang": 2.919}, "PBEsol": {"a_ang": 2.909}, "RPBE": {"a_ang": 3.002}}, "modulus_under_this_load_from_the_elastic_constants_r2SCAN_GPa": 112, "the_same_from_a_parabola_through_the_path's_first_three_points_r2SCAN_GPa": 117, "structure_r2SCAN": {"cell_ang": [[0.0, 2.064, 2.064], [0.0, -2.064, 2.064], [2.919, 0.0, 0.0]], "atoms_ang": ["Cu 0.000 0.000 0.000", "Zn 1.460 0.000 2.064"]}}, "path_r2SCAN": {"columns": ["strain_percent", "stress_GPa", "energy_meV_per_atom", "volume_change_percent", "strain_along_z_percent", "the_Cu–Zn_bond_that_stretches_most_ang"], "rows": ["0.0 | 0.0 | 0.0 | 0.0 | 0.0 | 2.528", "1.4 | 1.55 | 0.8 | 0.0 | 0.1 | 2.545", "3.5 | 3.58 | 5.1 | 0.1 | 0.7 | 2.573", "7.0 | 6.28 | 18.8 | 0.4 | 2.1 | 2.624", "10.5 | 8.33 | 39.1 | 1.0 | 3.7 | 2.679", "14.0 | 9.59 | 64.0 | 1.7 | 5.3 | 2.738", "15.8 | 10.1 | 77.9 | 2.0 | 6.2 | 2.768", "16.5 | 10.1 | 84.0 | 2.2 | 6.7 | 2.78", "17.5 | 10.0 | 92.3 | 2.4 | 7.3 | 2.798", "21.0 | 9.88 | 119.6 | 3.3 | 8.9 | 2.861", "24.5 | 9.35 | 145.6 | 4.1 | 10.5 | 2.924"]}, "tests_of_stability_r2SCAN": {"columns": ["strain_percent", "lowest_phonon", "stiffness_of_the_softest_long_wave_GPa"], "rows": ["3.5 | 0.62 THz at q = (0.5, 0.5, 0) | 3.0", "7.0 | 0.94i THz at q = (0.5, 0.5, 0) | 1.6", "10.5 | 1.51i THz at q = (0.5, 0.5, 0) | -2.7", "15.8 | 2.03i THz at q = (0.5, 0.5, 0) | -20.2"]}, "path_PBEsol_strain_percent_and_stress_GPa": "0.0 0.0; 1.4 1.54; 3.5 3.52; 7.0 6.15; 10.5 8.12; 14.0 9.32; 15.8 9.71; 17.5 9.72; 21.0 9.64; 24.5 9.15", "path_RPBE_strain_percent_and_stress_GPa": "0.0 0.0; 1.4 1.21; 3.5 2.75; 7.0 4.78; 10.5 6.3; 14.0 7.25; 15.8 7.51; 17.5 7.49; 21.0 7.33", "at_the_highest_stress_r2SCAN": {"space_group": "C2/m (12)", "stresses_xx_yy_zz_yz_xz_xy_GPa_tension_positive": [0.0, 0.0, -0.02, 0.0, 10.1, 0.0], "bonds_in_the_cell_with_their_lengths_unstrained_and_here_ang": ["2 Cu–Zn: 2.53 to 2.78", "2 Cu–Cu: 2.92 to 3.08", "2 Zn–Zn: 2.92 to 3.08", "4 Cu–Zn: 2.53 to 2.52", "2 Cu–Zn: 2.53 to 2.43", "1 Cu–Cu: 2.92 to 2.71", "1 Zn–Zn: 2.92 to 2.71"], "structure": {"cell_ang": [[0.34, 2.127, 2.203], [0.34, -2.127, 2.203], [2.713, 0.0, 0.0]], "atoms_ang": ["Cu 0.000 0.000 0.000", "Zn 1.697 0.000 2.203"]}}, "run_times": ["r²SCAN relaxation of the crystal, in VASP (2 atoms): 148 s on 16 vCPUs (Intel Xeon).", "r²SCAN relaxations along the path, in VASP, 3 runs (2 atoms): 858 to 1,322 s each on 16 vCPUs (AMD EPYC, Intel Xeon).", "r²SCAN phonons and stiffness of the unstrained crystal, in VASP (32 atoms): 2,739 s on 32 vCPUs (AMD EPYC).", "r²SCAN phonons and stiffness of the strained crystal, in VASP, 4 runs (32 atoms): 6,702 to 8,653 s each on 32 vCPUs (AMD EPYC).", "PBEsol relaxation of the crystal, in VASP (2 atoms): 32 s on 16 vCPUs (AMD EPYC).", "PBEsol relaxations along the path, in VASP (2 atoms): 1,217 s on 16 vCPUs (AMD EPYC).", "RPBE relaxation of the crystal, in VASP (2 atoms): 39 s on 16 vCPUs (AMD EPYC).", "RPBE relaxations along the path, in VASP (2 atoms): 899 s on 16 vCPUs (Intel Xeon)."]}